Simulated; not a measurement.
{"subject": "a clean grain boundary", "material": "TiSi2 (C54)", "boundary": "(111) twin boundary", "method": "Plane-wave PAW DFT in our DFT code, at 0 K, without vibrations or spin–orbit coupling. The cell is a periodic bicrystal of 48 atoms, with two equivalent boundaries about 15 Å apart. r²SCAN relaxed its atoms (to 0.01 eV/Å, from a shaken start in place of the program's test for saddles) and its third vector, with the other two held at r²SCAN's bulk lattice. The boundary's energy is the bicrystal's excess over the perfect crystal, on the same k-points in the plane. The work of separation is the energy to part one boundary into two faces in 2 times its repeat, so it has no plastic work and no larger reconstruction. The faces are as the cut leaves them, and may keep part of the boundary. They may also be rough, or rebuild within that repeat as they relax. r²SCAN relaxed the faces on a coarser mesh, and their energy is on one as fine as the bicrystal's. Wherever its k-points in the plane aren't the bicrystal's, the work counts from a further single point of the bicrystal on them. The values in PBEsol and RPBE are single points on r²SCAN's structures, scaled evenly to each method's own bulk volume. The bicrystal's mesh has 142 k-points, a Gaussian smearing of 0.15 eV is extrapolated to none, and the smooth cutoff's middle is 450 eV in r²SCAN, 450 eV in PBEsol and 450 eV in RPBE. The search for lower electronic states was on for these energies.", "search": "Potentials only proposed the structures. 1,001 trials, many with annealing, varied the grains' slide and the boundary's number of atoms, in repeats of up to 2 coincidence cells, at the crystal's own composition. Most ran on the learned potential NEP89, and the learned potential PET-MAD ranked the best. The first two searches, which were independent, ended on the same energy. r²SCAN relaxed 3 candidates, and this is the lowest that ended soundly, or the simplest within 0.003 J/m² plus 0.7% of it. The cut is the weakest that the potential found in 490 trials, in the boundary's own repeat and a larger one. It tried flat and wavy cuts, and others from annealing which side each atom goes to, on a fitted count of broken bonds.", "lab_check": "Our energies of conducting compounds' boundaries have no lab check, as we found no usable measurement.", "our_tests": "These are of samples from all our crystals. Of 62 boundaries searched again, about three times as long and from other seeds, 4 fell by 3 to 5% in energy and no other by over 1%. In 30, grains 1.7 times as thick changed the energy by 1.3% on average (at most 6.5%), and the excess volume by 0.03 Å (10% of its mean). Relaxing 13 again, with no symmetry and the program's own tolerances and test for saddles, left 12 within 0.5%, while one grain of the other transformed. On six, VASP's r²SCAN was within 3% of our DFT code's in the work of separation, and in the energy within 4%, or 0.003 J/m² for a twin of 0.02.", "doubts": ["Its work of separation is an upper bound, as a larger repeat or a further search may find a weaker cut."], "geometry": {"relation": "The upper grain is the lower one turned by 180° about the boundary's normal.", "disorientation_deg": 78, "lower_grain's_directions": {"x": "[1-10]"}, "r²SCAN_lattice_constants_A": [4.779, 8.228, 8.521], "space_group": "Fddd", "in_series": ["twins by 180° about the boundary's normal"]}, "boundary_energy_J_m2": {"r²SCAN": 0.913, "PBEsol": 0.912, "RPBE": 0.811}, "work_of_separation_J_m2": {"r²SCAN": 2.33, "PBEsol": 2.87, "RPBE": 2.04}, "agreement": "The methods agree on the sign of the boundary's energy, and span 11% of r²SCAN's value. The methods agree on the sign of the work of separation, and span 36% of r²SCAN's value.", "r²SCAN_plain_faces": {"about": "r²SCAN relaxed the perfect crystal's slab, 14 Å thick or more and in its smallest repeat, at the flat cut on this plane that the potential found weakest. Where the grains' planes differ, it's the mean of their two slabs. The work to those faces is the work of that cleaving less the boundary's energy.", "work_of_cleaving_the_perfect_crystal_J_m2": 3.24, "work_of_separation_to_those_faces_J_m2": 2.32}, "r²SCAN_form": {"about": "A bond joins unlike atoms within 3.47 Å, so any between like atoms go uncounted. An atom is disturbed if its nearest shells, of twelve or more atoms, lie, as a root mean square, over a tenth of the shortest bond from their places in either grain. A hole's radius is the distance from its middle to the nearest nucleus. Counts are for one boundary.", "excess_volume_A3_per_A2": 0.11, "repeat_in_coincidence_cells": 1, "repeat's_area_A2": 22.5, "the_boundary's_plane_is": "a mirror", "disturbed_atoms_per_nm2": 26.6, "net_bonds_missing_per_nm2": 8.9, "bonds_cut_in_separation_per_nm2": 22.2, "shortest_distances_A": {"bicrystal": {"Si–Si": 2.41, "Si–Ti": 2.53, "Ti–Ti": 2.93}, "bulk": {"Si–Si": 2.52, "Si–Ti": 2.55, "Ti–Ti": 3.19}}, "roomiest_hole's_radius_A": {"bicrystal": 1.95, "bulk": 1.74}}, "r²SCAN_sites": {"about": "The 5 most disturbed of the boundary's unlike sites, and then the bulk's.", "columns": ["element", "height_over_the_boundary_A", "in_each_repeat", "bonds", "shortest_bond_A", "mean_bond_A", "voronoi_volume_A3", "bader_charge_e"], "rows": [["Si", 0.0, 1, 4, 2.56, 2.57, 13.3, -0.68], ["Si", 0.0, 1, 6, 2.69, 2.8, 15.6, -0.59], ["Si", 1.23, 2, 4, 2.53, 2.62, 14.0, -0.6], ["Ti", 1.46, 2, 9, 2.53, 2.68, 14.6, 1.21], ["Ti", 2.33, 2, 10, 2.54, 2.67, 14.1, 1.25], ["Ti", "bulk", null, 10, 2.55, 2.67, 14.0, 1.25], ["Si", "bulk", null, 5, 2.55, 2.67, 13.9, -0.62]]}, "r²SCAN_other_forms": [{"repeat_in_coincidence_cells": 1, "boundary_energy_J_m2": 0.992, "excess_volume_A3_per_A2": -0.02}, {"repeat_in_coincidence_cells": 1, "boundary_energy_J_m2": 1.145, "excess_volume_A3_per_A2": -0.09}], "r²SCAN_structure": {"about": "The relaxed bicrystal, in Cartesian Å. One boundary lies at z = 14.98, and the other at about 0.", "cell": [[4.758, 0.0, 0.0], [1.2, 4.735, 0.0], [0.0, 0.0, 29.958]], "atoms": ["Si 1.11 0.00 0.00", "Si 1.05 2.41 0.00", "Si 3.61 0.49 1.23", "Ti 3.50 3.00 1.46", "Ti 1.20 1.09 2.33", "Si 1.15 3.60 2.69", "Si 3.54 1.71 3.65", "Si 3.59 4.20 3.92", "Si 1.21 2.27 4.86", "Ti 4.74 0.06 5.16", "Ti 3.57 2.88 6.09", "Si 2.35 0.66 6.42", "Si 1.17 3.48 7.35", "Si 4.79 1.25 7.63", "Si 3.61 4.07 8.56", "Ti 2.39 1.86 8.88", "Ti 1.21 4.68 9.82", "Si 4.74 2.47 10.12", "Si 2.36 0.53 11.06", "Si 2.42 3.03 11.33", "Si 4.81 1.14 12.29", "Ti 4.76 3.65 12.64", "Ti 2.45 1.73 13.52", "Si 2.35 4.25 13.75", "Si 4.90 2.32 14.98", "Si 4.84 4.73 14.98", "Si 2.35 4.25 16.21", "Ti 2.45 1.73 16.44", "Ti 4.76 3.65 17.31", "Si 4.81 1.14 17.67", "Si 2.42 3.03 18.63", "Si 2.36 0.53 18.90", "Si 4.74 2.47 19.84", "Ti 1.21 4.68 20.14", "Ti 2.39 1.86 21.07", "Si 3.61 4.07 21.40", "Si 4.79 1.25 22.33", "Si 1.17 3.48 22.61", "Si 2.35 0.66 23.53", "Ti 3.57 2.88 23.86", "Ti 4.74 0.06 24.80", "Si 1.21 2.27 25.10", "Si 3.59 4.20 26.03", "Si 3.54 1.71 26.31", "Si 1.15 3.60 27.27", "Ti 1.20 1.09 27.62", "Ti 3.50 3.00 28.49", "Si 3.61 0.49 28.73"]}, "run_times": ["search for the boundary's low forms, on the learned potential NEP89 (in LAMMPS) and the learned potential PET-MAD, 2 runs: 401 to 461 s each on 16 vCPUs (AMD EPYC, Intel Xeon).", "r²SCAN relaxation of the bulk, in our DFT code (6 atoms): 95 s on 16 vCPUs (AMD EPYC).", "r²SCAN relaxation of one form of the boundary, with single points of it and of the perfect crystal, in our DFT code, 3 runs (48 atoms): 100 to 125 s each on 16 vCPUs (AMD EPYC).", "r²SCAN single points of the bicrystal and the perfect crystal, in our DFT code, 3 runs (48 atoms): 153 to 172 s each on 16 vCPUs (AMD EPYC).", "search for the weakest cut, on the learned potential PET-MAD, 2 runs (48 to 96 atoms): 39 to 90 s each on 16 vCPUs (AMD EPYC, Intel Xeon).", "r²SCAN relaxation and single point of the cleaved cell, in our DFT code, 2 runs (48 atoms): 220 to 332 s each on 16 vCPUs (AMD EPYC).", "search for the weakest cut, by annealing on broken bonds and then on the learned potential PET-MAD, 2 runs (48 to 96 atoms): 82 to 203 s each on 16 vCPUs (AMD EPYC, Intel Xeon).", "r²SCAN relaxation and single point of the cleaved cell, in our DFT code, 2 runs (24 to 96 atoms): 15 to 39 s each on one H100.", "r²SCAN single point of the bicrystal, on the k-points of its wider cleaved cell, in our DFT code (48 atoms): 28 s on one H100.", "PBEsol relaxation of the bulk, in our DFT code (6 atoms): 78 s on 16 vCPUs (AMD EPYC).", "PBEsol single points of the bicrystal and the perfect crystal, in our DFT code (48 atoms): 91 s on 16 vCPUs (AMD EPYC).", "PBEsol single point of the cleaved cell, in our DFT code (96 atoms): 19 s on one H100.", "PBEsol single point of the bicrystal, on the k-points of its wider cleaved cell, in our DFT code (48 atoms): 19 s on one H100.", "RPBE relaxation of the bulk, in our DFT code (6 atoms): 65 s on 16 vCPUs (AMD EPYC).", "RPBE single points of the bicrystal and the perfect crystal, in our DFT code (48 atoms): 99 s on 16 vCPUs (AMD EPYC).", "RPBE single point of the cleaved cell, in our DFT code (96 atoms): 36 s on one H100.", "RPBE single point of the bicrystal, on the k-points of its wider cleaved cell, in our DFT code (48 atoms): 18 s on one H100.", "search for the perfect crystal's weakest flat cut, on the learned potential PET-MAD (24 atoms): 34 s on 8 vCPUs (AMD EPYC)."]}